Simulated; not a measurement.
{"material": "Fm-3m SrTe(100) on I-42d CuInS₂(110)", "family": "junctions of semiconductors and insulators", "design": {"substrate": "CuInS2", "film": "SrTe", "fit": 1}, "method": "One abrupt interface between two stoichiometric slabs in vacuum, at 0 K, with the film strained to the substrate. Indices are on the axes of each space group's standard setting. Each crystal was relaxed beforehand in r²SCAN+rVV10 in VASP. The learned potential PET-MAD ranked its faces and endings, and with D3 chose the arrangement, and but for magnetic metals and some other magnets set the film's thinning and inner displacements and each slab's far face, which DFT holds as they are. r²SCAN+rVV10 in our DFT code (PAW, 480 eV, dipole correction) relaxed up to 6 Å on each side of the interface, and the same atoms of each slab alone, for up to three pairs of endings. The values are those of the pair with the highest work of separation less the cost of its two cuts, which is the potential's less what the bare slabs gain in DFT. Band edges are those of the unstrained bulk crystals in HSE06, plus any spin–orbit shift from r²SCAN in VASP, lined up by the atoms' potentials in each slab's middle, and followed to the interface along any field there.", "check_against_measurements": {"summary": "The valence offsets were compared with published measurements on 103 pairs, whatever face was measured, and the conduction offsets on 40, many of them derived from measured gaps. They were 0.91 and 0.93 eV off (root mean square). Half of the valence offsets were within 0.38 eV, but 19 missed by over 1 eV, and the worst by 3.9 eV. Sorted afterwards, those with a face that is said to be made neutral by a partly filled plane, or with a warning of a field, did no better than predicting no change, and those with a gap of over 6 eV were about 1.2 eV off. The work and the dipole are unchecked. About a fifth of the library was added after this comparison: most of its magnets, ordered alloys and semimetals, every crystal of over 24 atoms, and those with Pr, Nd or a noble gas.", "properties": {"valence offset": {"bar": "missed, with a mean error in a change of 0.92 eV, against a bar of 0.35 and 1.76 for predicting no change", "least_change_taken_as_resolved": "0.95 eV"}, "conduction offset": {"bar": "missed, with a mean error in a change of 0.70 eV, against a bar of 0.35 and 1.42 for predicting no change", "least_change_taken_as_resolved": "0.95 eV"}}}, "known_limit": "Our DFT code often warns that a k-mesh, which is shifted off Γ, lacks the crystal's symmetry. For 107 bulk crystals with that warning, the HSE06 gaps were within 0.1 eV of VASP's. Its effect on the slabs is untested.", "warnings": ["Nothing tests how far the two crystals would react in time, or whether this interface could be grown. Other faces, endings or oxygen contents can give very different values."], "substrate": {"formula": "CuInS2", "space_group": "I-42d", "lattice_lengths_A": [5.497, 5.497, 11.102], "face": "(110)", "cells_in_the_ending": 1, "outer_planes_before_relaxing": "CuInS₂, CuInS₂ at 2.1 Å", "on_the_relaxed_bare_face": "each element's outermost atom lies at a depth of 0.0 Å for S, 0.7 Å for In and 0.8 Å for Cu", "hse06_gap_eV": 1.19, "r2scan_rvv10_gap_without_spin_orbit_coupling_eV": 0.36, "spin_orbit_coupling_included": true, "bare_ionisation_energy_eV": 5.83, "bare_electron_affinity_eV": 4.64}, "film": {"formula": "SrTe", "space_group": "Fm-3m", "lattice_lengths_A": [6.679, 6.679, 6.679], "face": "(100)", "cells_in_the_ending": 1, "outer_planes_before_relaxing": "SrTe, SrTe at 3.3 Å", "on_the_relaxed_bare_face": "each element's outermost atom lies at a depth of 0.0 Å for Te and 0.1 Å for Sr", "note": "The lattice lengths are the unstrained crystal's, and the bare levels the strained film's.", "hse06_gap_eV": 2.2, "r2scan_rvv10_gap_without_spin_orbit_coupling_eV": 2.1, "spin_orbit_coupling_included": true, "bare_ionisation_energy_eV": 4.57, "bare_electron_affinity_eV": 2.37}, "fit": "6 cells of SrTe(100) on 3 of CuInS₂(110), with [001] along [1-11], in 129.5 Å² and 216 atoms; the film is strained by +1.5% and −4.7% in the plane and +0.7% along its normal", "values": {"valence_offset_eV": -0.17, "conduction_offset_eV": 0.84, "work_of_separation_J_per_m2": 0.48, "shortest_distance_across_A": 2.77, "interface_dipole_eV": -1.44, "alignment": "straddling (type I), with the lower conduction edge in CuInS₂ and the higher valence edge in CuInS₂"}, "standard_errors": {}, "definitions": {"valence_offset_eV": "The film's valence edge less the substrate's.", "conduction_offset_eV": "The film's conduction edge less the substrate's.", "work_of_separation_J_per_m2": "The energy to part the interface into two relaxed slabs, with the film still strained.", "shortest_distance_across_A": "The shortest distance between an atom of the substrate and one of the film.", "interface_dipole_eV": "How far joining raises the film's levels against the substrate's, from where a common vacuum level puts them."}, "search": ["the learned potential PET-MAD, with D3's dispersion, relaxed 32 placings, and has a work of separation of 0.49 J/m² for this one", "CuInS₂ ends, before relaxing and in one cell of its face, in CuInS₂, CuInS₂ at 2.1 Å", "SrTe ends, before relaxing and in one cell of its face, in SrTe, SrTe at 3.3 Å"], "other_endings": [], "bonding": "shortest distance across 2.77 Å (Te–Cu, the film's atom first); contacts within 1.17 times their covalent radii and 0.7 Å of both atoms' shortest: Te–Cu 1.5 per nm² at 2.77–2.78 Å, Sr–S 4.6 per nm² at 2.85–3.51 Å, Te–In 2.3 per nm² at 2.89–3.07 Å, Sr–Cu 1.5 per nm² at 3.39–3.47 Å, Sr–In 0.8 per nm² at 3.56 Å", "structure": {"cell_A": [[6.777, 0.0, 0.0], [-0.176, 19.104, 0.0], [0.0, 0.0, 56.0]], "symbols": "S Cu In S S Cu In S S Cu In S S Cu In S S Cu In S S Cu In S S Cu In S S Cu In S S Cu In S S Cu In S S Cu In S S Cu In S S Cu In S S Cu In S S Cu In S S Cu In S S Cu In S S Cu In S S Cu In S S Cu In S S Cu In S S Cu In S S Cu In S S Cu In S S Cu In S S Cu In S S Cu In S S Cu In S S Cu In S S Cu In S S Cu In S S Cu In S S Cu In S S Cu In S S Cu In S S Cu In S Sr Te Sr Te Sr Te Sr Te Sr Te Sr Te Sr Te Sr Te Sr Te Sr Te Sr Te Sr Te Sr Te Sr Te Sr Te Sr Te Sr Te Sr Te Sr Te Sr Te Sr Te Sr Te Sr Te Sr Te Sr Te Sr Te Sr Te Sr Te Sr Te Sr Te Sr Te Sr Te Sr Te Sr Te Sr Te Sr Te", "substrate_atoms": 144, "positions_from_the_learned_potential_A": [[5.7, 0.84, 7.57], [5.92, 2.98, 8.24], [1.35, 6.0, 8.17], [1.05, 3.77, 7.44], [4.34, 3.92, 9.51], [2.06, 3.31, 9.42], [4.53, 6.4, 9.59], [2.33, 0.98, 9.73], [1.14, 4.06, 11.42], [3.23, 19.1, 11.52], [5.59, 3.18, 11.52], [5.59, 0.7, 11.65], [2.19, 0.7, 13.36], [0.0, 0.0, 13.47], [2.23, 3.18, 13.47], [4.55, 4.07, 13.59], [5.7, 0.89, 15.31], [5.62, 3.18, 15.42], [3.39, -0.0, 15.42], [1.03, 3.89, 15.53], [4.42, 3.89, 17.25], [2.23, 3.18, 17.36], [0.0, 0.0, 17.36], [2.32, 0.89, 17.47], [1.16, 4.07, 19.19], [3.39, -0.0, 19.31], [5.62, 3.18, 19.31], [5.58, 0.7, 19.42], [2.19, 0.7, 21.14], [0.0, 0.0, 21.25], [2.23, 3.18, 21.25], [4.55, 4.07, 21.36], [5.7, 0.89, 23.08], [5.62, 3.18, 23.19], [3.39, -0.0, 23.19], [1.03, 3.89, 23.3], [4.26, 3.9, 24.95], [2.08, 3.16, 25.22], [6.56, 19.09, 25.14], [2.27, 0.87, 25.24], [0.79, 4.15, 26.85], [2.96, 19.07, 27.18], [5.28, 3.2, 27.09], [5.34, 0.72, 27.1], [2.0, 0.82, 28.95], [0.05, 18.92, 28.19], [1.7, 3.2, 28.9], [4.04, 4.1, 29.05], [3.38, 7.21, 7.57], [3.61, 9.35, 8.24], [5.81, 12.37, 8.17], [5.51, 10.14, 7.44], [2.02, 10.28, 9.51], [6.52, 9.68, 9.42], [2.21, 12.77, 9.59], [0.01, 7.34, 9.73], [5.6, 10.43, 11.42], [1.09, 6.37, 11.52], [3.28, 9.55, 11.52], [3.27, 7.07, 11.65], [6.65, 7.07, 13.36], [4.46, 6.37, 13.47], [6.69, 9.55, 13.47], [2.23, 10.44, 13.59], [3.39, 7.26, 15.31], [3.3, 9.55, 15.42], [1.07, 6.37, 15.42], [5.49, 10.26, 15.53], [2.1, 10.26, 17.25], [-0.09, 9.55, 17.36], [4.46, 6.37, 17.36], [-0.0, 7.26, 17.47], [5.62, 10.44, 19.19], [1.07, 6.37, 19.31], [3.3, 9.55, 19.31], [3.26, 7.07, 19.42], [6.65, 7.07, 21.14], [4.46, 6.37, 21.25], [-0.09, 9.55, 21.25], [2.23, 10.44, 21.36], [3.39, 7.26, 23.08], [3.3, 9.55, 23.19], [1.07, 6.37, 23.19], [5.49, 10.26, 23.3], [2.1, 10.26, 24.99], [6.68, 9.58, 25.15], [4.4, 6.37, 25.17], [6.71, 7.29, 25.19], [5.64, 10.48, 26.98], [0.94, 6.44, 27.08], [3.35, 9.52, 26.99], [3.14, 7.07, 27.21], [6.49, 7.02, 28.9], [4.31, 6.38, 29.12], [-0.05, 9.44, 28.96], [2.24, 10.44, 28.99], [1.07, 13.58, 7.57], [1.29, 15.72, 8.24], [3.49, 18.73, 8.17], [3.19, 16.51, 7.44], [6.48, 16.65, 9.51], [4.2, 16.05, 9.42], [0.07, 0.03, 9.59], [4.47, 13.71, 9.73], [3.28, 16.8, 11.42], [5.55, 12.74, 11.52], [0.96, 15.92, 11.52], [0.96, 13.44, 11.65], [4.33, 13.44, 13.36], [2.14, 12.74, 13.47], [4.37, 15.92, 13.47], [-0.09, 16.81, 13.59], [1.07, 13.62, 15.31], [0.98, 15.92, 15.42], [5.53, 12.74, 15.42], [3.17, 16.62, 15.53], [6.56, 16.62, 17.25], [4.37, 15.92, 17.36], [2.14, 12.74, 17.36], [4.46, 13.62, 17.47], [3.3, 16.81, 19.19], [5.53, 12.74, 19.31], [0.98, 15.92, 19.31], [0.94, 13.44, 19.42], [4.33, 13.44, 21.14], [2.14, 12.74, 21.25], [4.37, 15.92, 21.25], [-0.09, 16.81, 21.36], [1.07, 13.62, 23.08], [0.98, 15.92, 23.19], [5.53, 12.74, 23.19], [3.17, 16.62, 23.3], [-0.13, 16.61, 25.03], [4.41, 15.94, 25.14], [2.21, 12.73, 25.12], [4.53, 13.63, 25.26], [3.63, 16.85, 27.12], [5.76, 12.79, 27.03], [1.37, 15.88, 26.89], [1.19, 13.44, 27.27], [4.75, 13.38, 28.97], [2.57, 12.72, 29.09], [4.98, 15.78, 29.01], [0.43, 16.85, 28.94], [6.26, 16.29, 48.42], [2.87, 16.29, 48.56], [2.87, 16.29, 45.2], [6.26, 16.29, 45.15], [6.25, 16.28, 41.83], [2.86, 16.28, 41.83], [2.86, 16.28, 38.47], [6.25, 16.28, 38.47], [6.02, 16.29, 35.19], [2.63, 16.28, 35.17], [2.3, 16.36, 31.86], [5.61, 16.32, 31.92], [6.37, 3.55, 48.42], [2.99, 3.56, 48.56], [2.99, 3.55, 45.2], [6.37, 3.55, 45.15], [6.37, 3.55, 41.83], [2.98, 3.55, 41.83], [2.98, 3.55, 38.47], [6.37, 3.55, 38.47], [6.63, 3.52, 35.15], [3.22, 3.58, 35.18], [3.6, 3.51, 31.91], [0.27, 3.55, 31.48], [3.01, 0.37, 48.42], [6.4, 0.37, 48.56], [6.41, 0.37, 45.2], [3.01, 0.37, 45.15], [3.01, 0.36, 41.83], [6.4, 0.36, 41.83], [6.4, 0.36, 38.47], [3.01, 0.36, 38.47], [3.11, 0.37, 35.21], [6.53, 0.37, 35.07], [6.76, 0.35, 31.55], [3.37, 0.34, 32.07], [6.32, 9.92, 48.42], [2.93, 9.92, 48.56], [2.93, 9.92, 45.2], [6.32, 9.92, 45.15], [6.31, 9.92, 41.83], [2.92, 9.92, 41.83], [2.92, 9.92, 38.47], [6.31, 9.92, 38.47], [6.28, 9.92, 35.17], [2.89, 9.93, 35.12], [2.82, 9.96, 31.8], [6.16, 9.97, 31.73], [2.96, 6.74, 48.42], [6.34, 6.74, 48.56], [6.35, 6.74, 45.2], [2.96, 6.74, 45.15], [2.95, 6.73, 41.83], [6.34, 6.73, 41.83], [6.34, 6.73, 38.47], [2.95, 6.73, 38.47], [3.08, 6.74, 35.04], [6.46, 6.72, 35.09], [6.58, 6.72, 31.73], [3.21, 6.77, 31.65], [2.9, 13.11, 48.42], [6.29, 13.11, 48.56], [6.29, 13.1, 45.2], [2.9, 13.11, 45.15], [2.89, 13.1, 41.83], [6.28, 13.1, 41.83], [6.28, 13.1, 38.47], [2.89, 13.1, 38.47], [2.69, 13.12, 35.1], [6.08, 13.09, 35.11], [5.84, 13.15, 31.71], [2.37, 13.17, 31.8]], "relaxed_positions_A": [[5.7, 0.84, 7.57], [5.92, 2.98, 8.24], [1.35, 6.0, 8.17], [1.05, 3.77, 7.44], [4.34, 3.92, 9.51], [2.06, 3.31, 9.42], [4.53, 6.4, 9.59], [2.33, 0.98, 9.73], [1.14, 4.06, 11.42], [3.23, 19.1, 11.52], [5.59, 3.18, 11.52], [5.59, 0.7, 11.65], [2.19, 0.7, 13.36], [0.0, 0.0, 13.47], [2.23, 3.18, 13.47], [4.55, 4.07, 13.59], [5.7, 0.89, 15.31], [5.62, 3.18, 15.42], [3.39, 0.0, 15.42], [1.03, 3.89, 15.53], [4.42, 3.89, 17.25], [2.23, 3.18, 17.36], [0.0, 0.0, 17.36], [2.32, 0.89, 17.47], [1.16, 4.07, 19.19], [3.39, 0.0, 19.31], [5.62, 3.18, 19.31], [5.58, 0.7, 19.42], [2.19, 0.7, 21.14], [0.0, 0.0, 21.25], [2.23, 3.18, 21.25], [4.55, 4.07, 21.36], [5.7, 0.89, 23.08], [5.62, 3.18, 23.19], [3.39, 0.0, 23.19], [1.03, 3.89, 23.3], [4.27, 3.9, 24.96], [2.09, 3.16, 25.2], [6.56, 19.09, 25.14], [2.27, 0.86, 25.25], [0.83, 4.15, 26.85], [2.97, 19.07, 27.19], [5.31, 3.21, 27.09], [5.34, 0.73, 27.11], [2.02, 0.81, 28.97], [0.06, 18.94, 28.18], [1.72, 3.2, 28.91], [4.07, 4.1, 29.05], [3.38, 7.21, 7.57], [3.61, 9.35, 8.24], [5.81, 12.37, 8.17], [5.51, 10.14, 7.44], [2.02, 10.28, 9.51], [6.52, 9.68, 9.42], [2.21, 12.77, 9.59], [0.01, 7.34, 9.73], [5.6, 10.43, 11.42], [1.09, 6.37, 11.52], [3.28, 9.55, 11.52], [3.27, 7.07, 11.65], [6.65, 7.07, 13.36], [4.46, 6.37, 13.47], [6.69, 9.55, 13.47], [2.23, 10.44, 13.59], [3.39, 7.26, 15.31], [3.3, 9.55, 15.42], [1.07, 6.37, 15.42], [5.49, 10.26, 15.53], [2.1, 10.26, 17.25], [-0.09, 9.55, 17.36], [4.46, 6.37, 17.36], [-0.0, 7.26, 17.47], [5.62, 10.44, 19.19], [1.07, 6.37, 19.31], [3.3, 9.55, 19.31], [3.26, 7.07, 19.42], [6.65, 7.07, 21.14], [4.46, 6.37, 21.25], [-0.09, 9.55, 21.25], [2.23, 10.44, 21.36], [3.39, 7.26, 23.08], [3.3, 9.55, 23.19], [1.07, 6.37, 23.19], [5.49, 10.26, 23.3], [2.1, 10.25, 24.99], [6.68, 9.57, 25.14], [4.4, 6.37, 25.17], [6.71, 7.29, 25.2], [5.65, 10.48, 26.98], [0.95, 6.44, 27.07], [3.36, 9.52, 27.0], [3.15, 7.07, 27.22], [6.5, 7.01, 28.9], [4.32, 6.38, 29.13], [-0.05, 9.43, 28.96], [2.23, 10.45, 28.98], [1.07, 13.58, 7.57], [1.29, 15.72, 8.24], [3.49, 18.73, 8.17], [3.19, 16.51, 7.44], [6.48, 16.65, 9.51], [4.2, 16.05, 9.42], [0.07, 0.03, 9.59], [4.47, 13.71, 9.73], [3.28, 16.8, 11.42], [5.55, 12.74, 11.52], [0.96, 15.92, 11.52], [0.96, 13.44, 11.65], [4.33, 13.44, 13.36], [2.14, 12.74, 13.47], [4.37, 15.92, 13.47], [-0.09, 16.81, 13.59], [1.07, 13.62, 15.31], [0.98, 15.92, 15.42], [5.53, 12.74, 15.42], [3.17, 16.62, 15.53], [6.56, 16.62, 17.25], [4.37, 15.92, 17.36], [2.14, 12.74, 17.36], [4.46, 13.62, 17.47], [3.3, 16.81, 19.19], [5.53, 12.74, 19.31], [0.98, 15.92, 19.31], [0.94, 13.44, 19.42], [4.33, 13.44, 21.14], [2.14, 12.74, 21.25], [4.37, 15.92, 21.25], [-0.09, 16.81, 21.36], [1.07, 13.62, 23.08], [0.98, 15.92, 23.19], [5.53, 12.74, 23.19], [3.17, 16.62, 23.3], [-0.13, 16.61, 25.03], [4.42, 15.95, 25.14], [2.21, 12.72, 25.12], [4.53, 13.64, 25.26], [3.61, 16.84, 27.13], [5.74, 12.79, 27.03], [1.35, 15.87, 26.9], [1.18, 13.43, 27.28], [4.74, 13.36, 28.97], [2.55, 12.73, 29.08], [4.96, 15.77, 29.02], [0.39, 16.86, 28.94], [6.26, 16.3, 48.44], [2.87, 16.3, 48.58], [2.88, 16.29, 45.22], [6.26, 16.3, 45.17], [6.26, 16.29, 41.86], [2.87, 16.29, 41.86], [2.87, 16.29, 38.49], [6.26, 16.29, 38.49], [6.04, 16.3, 35.22], [2.64, 16.29, 35.19], [2.31, 16.37, 31.84], [5.62, 16.32, 31.96], [6.38, 3.56, 48.44], [2.99, 3.56, 48.58], [3.0, 3.56, 45.22], [6.38, 3.56, 45.17], [6.38, 3.55, 41.86], [2.99, 3.55, 41.86], [2.99, 3.55, 38.49], [6.38, 3.55, 38.49], [6.63, 3.53, 35.16], [3.22, 3.58, 35.19], [3.61, 3.51, 31.91], [0.27, 3.55, 31.5], [3.02, 0.38, 48.44], [6.41, 0.38, 48.58], [6.41, 0.37, 45.22], [3.02, 0.38, 45.17], [3.02, 0.37, 41.86], [6.41, 0.37, 41.86], [6.41, 0.37, 38.49], [3.02, 0.37, 38.49], [3.11, 0.37, 35.22], [6.52, 0.37, 35.09], [6.76, 0.34, 31.53], [3.37, 0.34, 32.07], [6.32, 9.93, 48.44], [2.93, 9.93, 48.58], [2.94, 9.93, 45.22], [6.32, 9.93, 45.17], [6.32, 9.92, 41.86], [2.93, 9.92, 41.86], [2.93, 9.92, 38.49], [6.32, 9.92, 38.49], [6.28, 9.92, 35.17], [2.89, 9.93, 35.13], [2.82, 9.97, 31.8], [6.16, 9.97, 31.74], [2.96, 6.74, 48.44], [6.35, 6.75, 48.58], [6.35, 6.74, 45.22], [2.96, 6.74, 45.17], [2.96, 6.74, 41.86], [6.35, 6.74, 41.86], [6.35, 6.74, 38.49], [2.96, 6.74, 38.49], [3.08, 6.75, 35.06], [6.46, 6.73, 35.1], [6.58, 6.73, 31.74], [3.21, 6.77, 31.65], [2.9, 13.11, 48.44], [6.29, 13.11, 48.58], [6.3, 13.11, 45.22], [2.9, 13.11, 45.17], [2.9, 13.11, 41.86], [6.29, 13.11, 41.86], [6.29, 13.11, 38.49], [2.9, 13.11, 38.49], [2.7, 13.12, 35.12], [6.09, 13.09, 35.13], [5.84, 13.16, 31.72], [2.37, 13.18, 31.81]], "largest_force_eV_per_A": 0.021}, "run_times": ["structure search with the learned potential PET-MAD and D3 (216 atoms): 400 s on 16 vCPUs (AMD EPYC).", "r²SCAN+rVV10 potentials and edges of a bulk crystal in our DFT code, 2 runs (2 to 8 atoms): 5 to 7 s each on 16 vCPUs (AMD EPYC).", "HSE06 band edges of a bulk crystal in our DFT code, 2 runs (2 to 8 atoms): 7 to 9 s each on 16 vCPUs (AMD EPYC).", "r²SCAN+rVV10 relaxation of a slab in our DFT code (216 atoms): 585 s on 60 vCPUs (AMD EPYC).", "r²SCAN+rVV10 single point of a slab in our DFT code (216 atoms): 303 s on 60 vCPUs (AMD EPYC).", "r²SCAN+rVV10 relaxation of a slab in our DFT code, 2 runs (72 to 144 atoms): 108 to 284 s each on 16 vCPUs (AMD EPYC).", "r²SCAN+rVV10 single point of a slab in our DFT code, 2 runs (72 to 144 atoms): 69 to 240 s each on 16 vCPUs (AMD EPYC, Intel Xeon)."]}